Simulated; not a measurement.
{"material": "amorphous Si₇₆Sr₁₅Ti₉ oxynitride with 7% N", "family": "silicate, aluminate and oxynitride glasses", "design": {"Al": 0, "Mg": 0, "Sr": 15, "La": 0, "Y": 0, "Sc": 0, "Ta": 0, "Ti": 9, "nitrogen": 7}, "nominal_atomic_percent": {"Si": 27.27, "Sr": 5.38, "Ti": 3.23, "O": 59.64, "N": 4.49}, "method": "One small cell of this glass, which a learned potential quenched from the melt. r²SCAN in the DFT code relaxed the atoms without spin, in a cell whose volume the potential had set, and HSE06 was run on the result. A gap lies between a cell's highest filled and lowest empty levels at Γ, so tail and defect states count. The formation energy is from the elements' crystals and O₂ and N₂ molecules, with no correction. The quench is many orders of magnitude faster than any real melt's, and the glass has no hydrogen or pores, so a deposited film may be denser or lighter. This composition may crystallise, unmix or lose nitrogen when it is really melted.", "check_against_measurements": "None of these values has been checked against measurements.", "atoms_in_the_cell": {"N": 4, "O": 48, "Si": 22, "Sr": 4, "Ti": 3}, "shows_crystalline_order": false, "formation_energy_ev_per_atom": -2.827, "r2scan_gap_ev": 2.979, "hse06_gap_ev": 4.158, "relaxation": {"converged": true, "steps": 7, "energy_change_ev": -0.176, "largest_force_left_ev_per_angstrom": 0.043}, "structure_from_the_learned_potential": {"cubic_cell_side_angstrom": 10.611, "positions_angstrom": {"N": [[0.533, 9.482, 7.549], [3.323, 8.125, 3.793], [8.919, 10.133, 3.728], [10.252, 7.121, 0.377]], "O": [[0.709, 8.684, 2.416], [3.538, 0.3, 4.19], [5.891, 9.369, 3.504], [10.001, 5.041, 4.221], [1.198, 7.146, 8.646], [0.628, 2.47, 9.986], [1.286, 9.4, 4.921], [2.581, 3.296, 1.009], [3.419, 2.648, 5.292], [6.634, 3.387, 4.535], [4.731, 0.84, 6.709], [1.215, 5.05, 10.234], [5.596, 7.033, 4.719], [7.989, 2.852, 2.217], [0.83, 3.18, 5.871], [8.069, 6.41, 5.292], [9.27, 7.133, 2.941], [2.431, 7.316, 0.322], [6.409, 2.805, 7.143], [9.713, 1.301, 1.18], [7.141, 0.981, 5.397], [2.841, 4.788, 6.782], [8.985, 8.74, 9.145], [7.206, 8.775, 5.996], [8.802, 2.955, 5.964], [3.23, 9.78, 1.186], [7.543, 5.223, 2.984], [5.314, 7.233, 2.093], [10.071, 2.313, 3.702], [7.333, 7.427, 0.098], [4.918, 8.341, 10.385], [6.244, 6.778, 7.32], [6.031, 0.722, 9.004], [9.41, 0.781, 8.955], [4.412, 2.708, 8.807], [10.306, 0.817, 5.837], [5.456, 3.587, 2.149], [1.155, 6.833, 5.021], [2.129, 4.548, 4.178], [2.857, 9.143, 9.103], [2.75, 8.14, 6.648], [5.169, 5.729, 10.55], [10.51, 3.741, 1.506], [2.232, 0.611, 6.472], [1.069, 6.109, 2.481], [8.909, 9.31, 1.092], [1.138, 0.489, 2.662], [0.462, 10.276, 10.177]], "Si": [[8.67, 5.947, 3.879], [0.013, 7.29, 2.051], [5.761, 7.088, 0.502], [9.572, 2.626, 2.219], [6.816, 3.748, 2.952], [7.244, 2.532, 5.763], [3.537, 1.073, 5.618], [1.148, 3.632, 0.416], [1.091, 6.641, 10.171], [2.339, 3.802, 5.675], [3.316, 8.685, 10.604], [10.168, 2.355, 5.329], [1.872, 8.47, 7.983], [5.381, 1.744, 7.959], [0.885, 10.421, 6.155], [5.011, 8.011, 3.544], [2.241, 8.039, 5.088], [6.756, 7.193, 5.869], [0.908, 5.592, 4.032], [8.843, 8.088, 0.072], [10.122, 9.89, 8.835], [10.362, 1.164, 10.264]], "Sr": [[4.731, 5.01, 8.156], [6.442, 9.104, 8.398], [4.539, 1.969, 0.487], [3.628, 5.221, 2.03]], "Ti": [[2.447, 9.942, 2.956], [7.332, 9.998, 4.553], [10.038, 10.168, 2.362]]}}, "structure_relaxed_by_dft": {"cubic_cell_side_angstrom": 10.611, "positions_angstrom": {"N": [[0.546, 9.526, 7.556], [3.333, 8.147, 3.818], [8.943, 10.068, 3.724], [10.223, 7.115, 0.391]], "O": [[0.679, 8.689, 2.4], [3.527, 0.357, 4.142], [5.915, 9.372, 3.511], [10.002, 5.038, 4.224], [1.136, 7.178, 8.663], [0.669, 2.446, 9.986], [1.329, 9.423, 4.93], [2.61, 3.307, 0.988], [3.44, 2.693, 5.317], [6.647, 3.377, 4.537], [4.749, 0.825, 6.64], [1.228, 5.048, 10.213], [5.609, 7.022, 4.702], [8.022, 2.835, 2.238], [0.851, 3.186, 5.907], [8.06, 6.377, 5.308], [9.246, 7.122, 2.961], [2.393, 7.324, 0.323], [6.419, 2.773, 7.136], [9.725, 1.313, 1.176], [7.175, 0.976, 5.361], [2.845, 4.851, 6.769], [9.002, 8.737, 9.139], [7.212, 8.758, 5.965], [8.817, 2.959, 5.973], [3.195, 9.784, 1.199], [7.537, 5.211, 2.983], [5.315, 7.241, 2.107], [10.109, 2.343, 3.713], [7.309, 7.433, 0.077], [4.889, 8.342, 10.4], [6.217, 6.778, 7.306], [5.984, 0.692, 8.978], [9.415, 0.794, 8.963], [4.372, 2.687, 8.731], [10.309, 0.83, 5.825], [5.498, 3.546, 2.139], [1.145, 6.848, 5.022], [2.117, 4.555, 4.184], [2.845, 9.135, 9.111], [2.732, 8.122, 6.676], [5.167, 5.729, 10.593], [10.545, 3.73, 1.49], [2.242, 0.665, 6.455], [1.05, 6.111, 2.488], [8.865, 9.297, 1.091], [1.113, 0.469, 2.707], [0.447, 10.267, 10.205]], "Si": [[8.659, 5.925, 3.894], [10.592, 7.28, 2.069], [5.739, 7.097, 0.517], [9.611, 2.64, 2.224], [6.841, 3.724, 2.956], [7.262, 2.529, 5.768], [3.543, 1.112, 5.587], [1.178, 3.629, 0.401], [1.06, 6.642, 10.183], [2.351, 3.838, 5.697], [3.286, 8.686, 0.014], [10.19, 2.384, 5.344], [1.853, 8.472, 7.994], [5.359, 1.719, 7.919], [0.903, 10.454, 6.151], [5.016, 8.022, 3.556], [2.254, 8.031, 5.099], [6.75, 7.172, 5.868], [0.904, 5.597, 4.036], [8.818, 8.089, 0.062], [10.123, 9.908, 8.849], [10.376, 1.165, 10.266]], "Sr": [[4.736, 5.004, 8.166], [6.4, 9.074, 8.367], [4.574, 1.921, 0.398], [3.7, 5.166, 2.083]], "Ti": [[2.423, 9.973, 2.989], [7.34, 9.988, 4.553], [10.005, 10.153, 2.347]]}}, "run_times": ["a learned potential's quench at 7 K/ps in LAMMPS, 4 melts to a run, 4 runs (399 to 401 atoms): 3,198 to 4,143 s each on 4 vCPUs (AMD EPYC).", "a learned potential's quench of 6 small cells in LAMMPS (81 atoms): 224 s on 4 vCPUs (AMD EPYC).", "r²SCAN relaxation, 6 runs (78 to 83 atoms): 26 to 60 s each on 16 vCPUs (AMD EPYC).", "r²SCAN single point, 6 runs (78 to 83 atoms): 7 to 14 s each on 16 vCPUs (AMD EPYC, Intel Xeon).", "HSE06 single point, 6 runs (78 to 83 atoms): 12 to 38 s each on 16 vCPUs (AMD EPYC, Intel Xeon)."]}